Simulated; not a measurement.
{"formula": "Eu6CrSi2S14", "space_group": "P3", "property": "orbital make-up of the electronic states", "method": {"name": "r²SCAN, with Löwdin's projections of the states", "program": "our DFT code", "known_error": "In our tests on 61 crystals, our DFT code and VASP agreed within 0.05 eV on a centre and 1 point on a share nine times in ten, but another choice of orbitals often changes a share by 10 to 60% of itself, and typically moves a centre by 0.1 eV, or by 0.3 for an early metal's d and 0.7 for a metal's p."}, "notes": ["Our DFT code projects the states on free atoms' orbitals, made orthogonal by Löwdin's method, and our own script averages over energy, so counts and shares are approximate.", "A shell's centre is the mean energy of the middle 80% of its filled states, over all its element's atoms, and its marks are the means around their 10% and 90% points. Its count includes its share of the bonds, so a formally empty shell has one too.", "Energies are from the Fermi level, and states are counted down to −12 eV, or −17 for Eu 5d, Cr 3d, Si 3p and S 3p. A shell may have gaps between its marks, so its centre is a mean and needn't be a level. Weight in a distant band can pull a mark far out, and the centre too.", "Densities of states are of both spins, and are converged to about 5%, except beside narrow peaks and in dips. Those at the Fermi level are averaged over about 0.1 eV, so beside a steep edge they take in its tail.", "The rest of the states lies in shells that aren't named, such as most elements' outer s, or in no orbital, as between the atoms. Most metals' empty p shells aren't projected on, so their neighbours' counts and shares take in part of that weight.", "The d shell of Eu is wide enough to take in part of the neighbours' states, so its weight in the filled states and at the Fermi level can be too high.", "These states are calculated without spin–orbit coupling, which would split Eu 4f.", "The remaining notes are on the crystal's structure and ground state.", "r²SCAN can make the volume of a compound of divalent Eu 5% too small.", "r²SCAN can give a metal moments that are too large, or that the real one lacks, and can choose the wrong order."], "caution": "The crystal's structure or ground state is in some doubt; see the notes after the results.", "structure": {"cell": {"a": 10.051, "c": 5.844}, "sites": [["Eu", "3d", 0.13, 0.3659, 0], ["Eu", "3d", 0.3612, 0.2298, 0.5], ["Cr", "1a", 0, 0, 0.7791], ["Si", "1b", "1/3", "2/3", 0.4213], ["Si", "1c", "2/3", "1/3", 0.9189], ["S", "1b", "1/3", "2/3", 0.7804], ["S", "1c", "2/3", "1/3", 0.2772], ["S", "3d", 0.0863, 0.2311, 0.5518], ["S", "3d", 0.1097, 0.5868, 0.2845], ["S", "3d", 0.2307, 0.1491, 0.0109], ["S", "3d", 0.5264, 0.1098, 0.7794]], "relaxed_in": "r²SCAN", "starting_structure": "a guess, made by putting other elements into another crystal's structure, and relaxing or resizing it with learned potentials"}, "values": {"filled_shells": {"Eu 5d": {"electrons_per_atom": 1.7, "centre_eV": null, "lower_mark_eV": null, "upper_mark_eV": -1.0}, "Eu 4f": {"electrons_per_atom": 6.5, "centre_eV": -0.76, "lower_mark_eV": -1.3, "upper_mark_eV": -0.3}, "Cr 3d": {"electrons_per_atom": 4.7, "centre_eV": -2.08, "lower_mark_eV": -4.6, "upper_mark_eV": -0.5}, "Si 3p": {"electrons_per_atom": 2.1, "centre_eV": null, "lower_mark_eV": null, "upper_mark_eV": -3.0}, "S 3p": {"electrons_per_atom": 4.6, "centre_eV": -2.28, "lower_mark_eV": -4.4, "upper_mark_eV": -0.8}}, "states_at_the_fermi_level_per_eV_per_atom": 0.86, "mean_states_per_eV_per_atom_in_ranges_from_the_fermi_level": {"−1.5 to 0 eV": 1.77, "−0.3 to 0 eV": 0.67, "0 to 0.3 eV": 0.73, "0 to 1.5 eV": 0.15}, "shares_at_the_fermi_level_percent": {"Eu 4f": 71, "S 3p": 22, "Cr 3d": 3, "Eu 5d": 2, "the rest": 1}, "states_at_the_fermi_level_per_eV_per_atom_of_its_element": {"Eu 5d": 0.081, "Eu 4f": 2.34, "Cr 3d": 0.58, "Si 3p": 0.009, "S 3p": 0.31}}, "ground_state": {"method": "r²SCAN", "program": "our DFT code", "energy_above_hull_meV_per_atom": 8, "magnetic_order": "ferromagnetic"}, "notes_on_the_results": {"notes": ["Part of Eu 5d lies far down, among the s bands, which pull its lower mark down to −12.2 eV, and can pull its centre too, which comes out at −4.25 eV, so neither is given as a value.", "Part of Si 3p lies far down, among the s bands, which pull its lower mark down to −12.5 eV, and can pull its centre too, which comes out at −6.83 eV, so neither is given as a value.", "Within 1.5 eV of the Fermi level the density of states, per eV and atom and averaged over about 0.1 eV, is highest (2.98) at −0.55 eV. It stays above half of that from −1.28 to −0.38 eV. Within 1.5 eV of the Fermi level it is lowest (0.000) at +1.15 eV.", "The remaining notes are on the crystal's structure and ground state.", "r²SCAN puts europium's filled 4f states too high, which often closes a gap, and then makes its magnetic order unreliable. In that functional the crystal's electrons nearly fill whole bands, so the real one may well be a semiconductor."]}, "run_times": {"this_property": ["Our DFT code, r²SCAN single point with density of states (23 atoms, 96 k-points, 704-point k-mesh for the density of states, spin-polarised): 3.9 min on 16 vCPUs (AMD EPYC)."]}}